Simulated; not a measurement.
{"property": "cleavage with guests", "host": "CoSi2", "host_structure": "fluorite-type", "plane": "(1 1 1)", "guest": "Sn on Si sites", "coverage": "2.05 per nm², which is 1 in 4 of the plane's own cells", "series": ["The cleavage of fluorite-type CoSi2 on (1 1 1), with guests on Si sites, 1 in 4 cells", "The cleavage of fluorite-type CoSi2 on (1 1 1), with Sn on Si sites"], "definition": "The guests lie in an ordered sheet at the cut. The work of separation is the energy to part the crystal at a cut, per unit area, and so is the sum of the two new faces' energies. The rigid one moves the two sides apart with no atom relaxed, and the traction is its slope with the opening. The relaxed work's change for each guest is the guest's energy on the new face less that in the crystal, which is the segregation energy in Rice and Wang's theory of embrittlement. A negative one weakens the crystal. The number of guests is fixed, as in a fast fracture, and every cell is neutral. The relaxed work takes them from their lowest form in the crystal to their lowest on a face, and the rigid one parts the crystal as it has relaxed around them. The rigid values are those of one cut. The cut one layer further along, or one that leaves the guests on the other half, can be weaker. Other defects of the same atoms in the crystal, such as an interstitial guest beside a vacancy, weren't searched, and may be lower. The z axis is the plane's normal, so a slab's upper face is (1 1 1).", "method": "r²SCAN in VASP 6.6.1 (a patched build), on 48 sites that are 12.3 Å thick, in a cell of 7.51 × 7.51 Å at 60°, with about 12.5 Å of vacuum once they're apart. The learned potential PET-MAD ranked the plane's cuts, of which r²SCAN's lowest was taken, and searched the clean faces for a reconstruction in this cell. It then relaxed the guest from the faces' outermost Si sites, and from each sort of Si site in the crystal, in 22 relaxations. r²SCAN relaxed the lowest forms, and every value and structure here is DFT's. In the crystal the plane's lattice and the cell's lean were held, and its height relaxed on the coarser mesh, so the traction at no opening isn't quite zero. The guest was given no moment of its own in its relaxations. In the guest's relaxations, the host's own atoms were given moments only on a face whose clean form has some. Proposed forms in which a layer peels off were left out, since in a metastable crystal they begin another phase. So were clean faces on which the search's heat or hard shakes had put an atom on another element's site, or sunk one metal below another, which takes diffusion. The slab's middle, with 16 of its atoms, was held as in the crystal. The rest was relaxed on 12 k-points, and the energy is on 36 k-points, with Methfessel–Paxton smearing of 0.2 eV and, where its faces differ, a dipole correction. A relaxation had that only if the slab has a gap and its two vacuum levels differ by over 1 eV. The closed cell has the same points in the plane, and its cut was opened by lengthening its third vector, with fewer points along that as it opens, which can move the curve's tail by up to 3% of the work. All values are from plane waves to 600 eV and the PAW datasets Co_sv_GW, Si and Sn_d_GW. Stresses were corrected for the basis's Pulay stress. Moments, parallel on each face, were tried on any d elements among the atoms that lose bonds. A magnetic state is given if it's over 4 meV lower, so where moments are just setting in, a traction can be too high by a few per cent of the peak. PBEsol, RPBE and r²SCAN+rVV10 repeated the key energies, and the traction at r²SCAN's peak, as single points on its structures, strained to their own lattices, but for r²SCAN+rVV10, which is on r²SCAN's. The other functionals had the starting moments of r²SCAN's magnetic states, and tried no others. Bader's charges are from critic2. Neighbours are listed out to 2.81 Å, or to 1.22 times the nearest one's distance if that is more, and gaps are those on the k-mesh. There is no spin–orbit coupling, zero-point motion or temperature.", "known_errors": "Values of this sort haven't been checked against measurements. In a few tests, a finer k-mesh, a thicker slab or single points in a second code, our DFT code, moved a guest's change in the relaxed work by about 0.01 eV, or under 1% of its cell's work. A harder search of 9 random cases moved none by over 0.01 eV. Those forms are included, but a face, or a guest on a site, may have a lower one too. The changes in the rigid work and the traction depend far more on the guest's form, and on how it lies to the cut: with N in AlN, two equally low forms give the first as 0.0 and −1.0 eV. ", "change_in_the_relaxed_work_eV_per_guest": {"r2SCAN": -1.84, "PBEsol": -1.72, "RPBE": -1.76, "r2SCAN+rVV10": -1.81}, "agreement_on_that_change": "The methods agree on the sign. They span 0.12 eV, or 7% of their mean size.", "change_in_the_relaxed_work_percent": {"r2SCAN": -18.0, "PBEsol": -16.5, "RPBE": -21.4, "r2SCAN+rVV10": -15.4}, "change_in_the_rigid_work_eV_per_guest": {"r2SCAN": -1.27, "PBEsol": -1.19, "RPBE": -1.18, "r2SCAN+rVV10": -1.25}, "change_in_the_peak_traction_percent": {"r2SCAN": -13.4, "PBEsol": -13.0, "RPBE": -13.3, "r2SCAN+rVV10": -13.1}, "agreement_on_the_traction's_change": "The methods agree on the sign. They span 0.4 percentage points, or 3% of their mean size.", "relaxed_work_of_separation_J_per_m2": {"with_guests": {"r2SCAN": 2.75, "PBEsol": 2.86, "RPBE": 2.06, "r2SCAN+rVV10": 3.25}, "clean": {"r2SCAN": 3.36, "PBEsol": 3.42, "RPBE": 2.63, "r2SCAN+rVV10": 3.84}}, "peak_traction_GPa": {"with_guests": {"r2SCAN": 26.6, "PBEsol": 25.4, "RPBE": 21.8, "r2SCAN+rVV10": 27.6}, "clean": {"r2SCAN": 30.7, "PBEsol": 29.2, "RPBE": 25.2, "r2SCAN+rVV10": 31.8}}, "cut": {"bonds_broken_in_the_cell": "8 Co–Si of 2.30 Å, 12 Si–Si of 2.66 Å", "outermost_atoms": "4 Si on both faces", "gap_between_its_atomic_planes_ang": 1.53}, "perfect_crystal_r2SCAN": {"space_group": "Fm-3m (225)", "conventional_cell_to_which_the_indices_refer": {"a_ang": 5.313}, "atoms": [{"element": "Si", "neighbours_ang": "4 Co at 2.300, 6 Si at 2.656", "bader_charge_e": 0.61}, {"element": "Co", "neighbours_ang": "8 Si at 2.300", "bader_charge_e": -1.22}]}, "guest_in_the_crystal_r2SCAN": {"distance_from_the_cut's_middle_ang": 0.78, "neighbours_ang": "3 Co at 2.416, 1 Co at 2.432, 3 Si at 2.725, 3 Si at 2.749", "bader_charge_e": 0.61, "expansion_along_the_normal_ang": 0.1, "starts_on_the_coarser_mesh": [{"start": "one of the search's", "ended": "as the one given"}], "structure": {"cell_ang": [[7.513, 0.0, 0.0], [3.757, 6.507, 0.0], [-3.757, -2.169, 12.37]], "atoms_ang": ["Si 0.000 0.000 0.780", "Co 1.871 1.080 1.562", "Si -1.870 -1.079 2.346", "Si 1.876 1.083 3.875", "Co 3.757 2.169 4.637", "Si 0.000 0.000 5.397", "Si 3.757 2.169 6.949", "Co 5.636 3.254 7.716", "Si 1.873 1.082 8.476", "Si 5.681 3.280 10.000", "Co 7.513 4.338 10.837", "Si 1.928 3.225 0.820", "Co 3.757 4.346 1.562", "Si 0.000 2.159 2.346", "Si 3.757 4.341 3.875", "Co 5.632 5.424 4.651", "Si 1.882 3.252 5.411", "Si 5.636 5.421 6.950", "Co 7.513 6.506 7.716", "Si 3.757 4.344 8.476", "Si 7.513 6.454 10.000", "Co 9.474 7.544 10.775", "Si 5.639 5.420 11.610", "Si 3.757 0.057 0.820", "Co 5.642 1.080 1.562", "Si 1.870 -1.079 2.346", "Si 5.638 1.083 3.875", "Co 7.513 2.165 4.651", "Si 3.757 0.004 5.411", "Si 7.513 2.171 6.950", "Co 9.391 3.254 7.716", "Si 5.640 1.082 8.476", "Si 9.346 3.280 10.000", "Co 11.270 4.433 10.775", "Si 7.513 2.174 11.610", "Si 5.585 3.225 0.820", "Co 7.513 4.338 1.680", "Si 3.757 2.169 2.344", "Si 7.513 4.338 3.926", "Co 9.395 5.424 4.651", "Si 5.632 3.252 5.411", "Si 9.390 5.421 6.950", "Co 11.270 6.507 7.683", "Si 7.513 4.338 8.489", "Si 11.270 6.507 9.967", "Co 13.066 7.544 10.775", "Si 9.388 5.420 11.610", "Sn 3.757 2.169 11.619"]}}, "guest_on_a_face_r2SCAN": {"face": "upper", "height_over_the_host's_outermost_atom_ang": 0.67, "neighbours_ang": "3 Co at 2.545, 3 Si at 2.971", "bader_charge_e": 0.45, "work_function_eV": {"upper_face": 4.83, "lower_face": 5.18}, "starts_on_the_coarser_mesh": [{"start": "one of the search's", "ended": "as the one given"}], "structure": {"cell_ang": [[7.513, 0.0, 0.0], [3.757, 6.507, 0.0], [0.0, 0.0, 23.2]], "atoms_ang": ["Si 0.000 -0.001 6.394", "Co 1.879 1.083 7.036", "Si -1.878 -1.086 7.786", "Si 1.880 1.084 9.330", "Co 3.757 2.168 10.084", "Si 0.000 -0.001 10.851", "Si 3.757 2.168 12.385", "Co 5.635 3.252 13.151", "Si 1.877 1.083 13.919", "Si 5.626 3.247 15.450", "Co 7.514 4.337 16.180", "Si 1.880 3.251 6.389", "Co 3.757 4.337 7.036", "Si 0.000 2.168 7.786", "Si 3.757 4.335 9.330", "Co 5.635 5.421 10.084", "Si 1.879 3.252 10.851", "Si 5.635 5.421 12.385", "Co 7.514 6.506 13.151", "Si 3.757 4.338 13.919", "Si 7.514 6.516 15.450", "Co 9.423 7.573 16.219", "Si 5.665 5.404 16.823", "Si 3.757 0.001 6.389", "Co 5.636 1.083 7.036", "Si 1.879 -1.086 7.786", "Si 5.634 1.084 9.330", "Co 7.514 2.168 10.084", "Si 3.757 -0.001 10.851", "Si 7.514 2.168 12.385", "Co 9.392 3.252 13.151", "Si 5.637 1.083 13.919", "Si 9.401 3.247 15.450", "Co 11.270 4.372 16.219", "Si 7.514 2.202 16.823", "Si 5.634 3.251 6.389", "Co 7.514 4.337 7.027", "Si 3.757 2.168 7.785", "Si 7.514 4.337 9.323", "Co 9.392 5.421 10.084", "Si 5.635 3.252 10.851", "Si 9.392 5.421 12.385", "Co 11.270 6.506 13.151", "Si 7.514 4.337 13.905", "Si 11.270 6.506 15.449", "Co 13.118 7.573 16.219", "Si 9.362 5.404 16.823", "Sn 3.757 2.168 17.492"]}}, "clean_slab_r2SCAN": {"work_function_eV": 5.18, "largest_move_from_the_crystal's_sites_ang": 0.13}, "rigid_opening_with_guests_r2SCAN": {"columns": ["opening_ang", "energy_J_per_m2", "traction_GPa"], "rows": ["0 | 0.0 | 0.12", "0.25 | 0.361 | 23.8", "0.45 | 0.875 | 26.6", "0.65 | 1.389 | 24.5", "0.9 | 1.935 | 19.4", "1.4 | 2.603 | 7.92", "2.2 | 2.901 | 1.96", "apart | 3.067 | –"]}, "rigid_opening_clean_r2SCAN": {"columns": ["opening_ang", "energy_J_per_m2", "traction_GPa"], "rows": ["0 | 0.0 | 0.26", "0.25 | 0.413 | 27.4", "0.45 | 1.008 | 30.7", "0.65 | 1.592 | 27.8", "0.9 | 2.206 | 21.7", "1.4 | 2.965 | 8.74", "2.2 | 3.303 | 2.13", "apart | 3.483 | –"]}, "run_times": ["r²SCAN relaxation of the crystal, in VASP (3 atoms): 308 s on 16 vCPUs (AMD EPYC).", "a search of cuts and their faces on the learned potential PET-MAD (12 atoms): 137 s on 16 vCPUs (AMD EPYC).", "r²SCAN relaxation of a slab, in VASP (12 atoms): 351 s on 16 vCPUs (AMD EPYC).", "r²SCAN trial of moments, in VASP (12 atoms): 298 s on 16 vCPUs (AMD EPYC).", "r²SCAN relaxation of a slab, from a shake, in VASP (12 atoms): 1,042 s on 16 vCPUs (AMD EPYC).", "a search of faces in a wider cell on the learned potential PET-MAD (48 atoms): 254 s on 16 vCPUs (Intel Xeon).", "r²SCAN relaxation of a slab, in VASP, 2 runs (48 atoms): 538 to 2,506 s each on 32 vCPUs (AMD EPYC, Intel Xeon).", "r²SCAN trial of moments, in VASP (48 atoms): 1,519 s on 32 vCPUs (AMD EPYC).", "r²SCAN relaxation of a slab, from a shake, in VASP (48 atoms): 2,928 s on 32 vCPUs (AMD EPYC).", "a search of a guest's sites on the learned potential PET-MAD (48 atoms): 123 s on 16 vCPUs (Intel Xeon).", "r²SCAN single point of the closed cell, in VASP, 3 runs (48 atoms): 535 to 831 s each on 32 vCPUs (AMD EPYC, Intel Xeon).", "r²SCAN single point of a slab, in VASP, 4 runs (48 atoms): 1,134 to 4,375 s each on 32 vCPUs (AMD EPYC, Intel Xeon).", "r²SCAN single point of a partly opened cut, in VASP, 12 runs (48 atoms): 600 to 1,387 s each on 32 vCPUs (AMD EPYC, Intel Xeon).", "PBEsol relaxation of the crystal, in VASP (3 atoms): 21 s on 16 vCPUs (AMD EPYC).", "PBEsol single point of the closed cell, in VASP, 2 runs (48 atoms): 426 to 739 s each on 32 vCPUs (AMD EPYC).", "PBEsol single point of a slab, in VASP, 4 runs (48 atoms): 687 to 851 s each on 32 vCPUs (AMD EPYC, Intel Xeon).", "PBEsol single point of a partly opened cut, in VASP, 2 runs (48 atoms): 433 to 535 s each on 32 vCPUs (AMD EPYC, Intel Xeon).", "RPBE relaxation of the crystal, in VASP (3 atoms): 29 s on 16 vCPUs (AMD EPYC).", "RPBE single point of the closed cell, in VASP, 2 runs (48 atoms): 679 to 758 s each on 32 vCPUs (AMD EPYC, Intel Xeon).", "RPBE single point of a slab, in VASP, 4 runs (48 atoms): 578 to 1,193 s each on 32 vCPUs (AMD EPYC, Intel Xeon).", "RPBE single point of a partly opened cut, in VASP, 2 runs (48 atoms): 501 to 560 s each on 32 vCPUs (AMD EPYC, Intel Xeon).", "r²SCAN+rVV10 single point of the closed cell, in VASP, 2 runs (48 atoms): 697 to 1,139 s each on 32 vCPUs (AMD EPYC).", "r²SCAN+rVV10 single point of a slab, in VASP, 4 runs (48 atoms): 1,374 to 1,939 s each on 32 vCPUs (AMD EPYC, Intel Xeon).", "r²SCAN+rVV10 single point of a partly opened cut, in VASP, 2 runs (48 atoms): 695 to 1,111 s each on 32 vCPUs (AMD EPYC).", "r²SCAN relaxation of the crystal with its guest, in VASP (48 atoms): 1,685 s on 32 vCPUs (Intel Xeon)."]}